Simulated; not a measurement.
{"formula": "FrOsF6", "space_group": "R-3", "property": "relaxed structure and formation energy", "method": {"name": "r²SCAN", "program": "dft", "known_error": "On oxides and halides in our tests, it missed measured formation enthalpies by 0.07 eV per atom and volumes by 1% on average."}, "notes": ["A learned potential took the relaxation's first steps, and DFT finished it. No distortion of lower symmetry was looked for, except any that an order of spins or orbitals brings, so the crystal may be unstable against one.", "The values with spin–orbit coupling rest on a further run, with no atom moved and the spins started along c. All the others leave it out.", "The hull is built from a list of measured and predicted phases of these elements, in the same method. Most of those were relaxed by a learned potential and then loosely by DFT, which in a few left the potential's cell as it was.", "The formation energy is relative to bcc Fr (a calculated form, as the solid has never been made), hcp Os and F₂ molecules.", "Nearly all the compounds of Fr from which the hull is built are copies of like elements' compounds, so a missing competing phase is likelier than usual.", "Francium has no stable isotope, so this crystal is radioactive.", "Its gap is called direct or indirect in the zone of the magnetic cell, which is twice as large as the crystal's primitive cell and folds its bands.", "With spin–orbit coupling a gap in r²SCAN is usually too narrow, so it needn't be nearer the real one than the gap without.", "The magnetic orders were compared without spin–orbit coupling, which is strong on Os, and can change which is lowest.", "r²SCAN can choose the wrong magnetic order, or give one to a crystal that really has none."], "caution": "Some of these results are doubtful; see the notes after them.", "structure": {"cell": {"a": 7.963, "c": 8.182}, "sites": [["Fr", "3a", 0, 0, 0], ["Os", "3b", 0, 0, 0.5], ["F", "18f", 0.0463, 0.2113, 0.6353]], "relaxed_in": "r²SCAN", "before_relaxation": {"source": "a guess, made by putting other elements into another crystal's structure, with its cell estimated from like compounds, by learned potentials and a fit to DFT's volumes", "space_group": "R-3", "cell": {"a": 7.925, "c": 7.918}, "sites": [["Fr", "3a", 0, 0, 0], ["Os", "3b", 0, 0, 0.5], ["F", "18f", 0.0539, 0.2157, 0.6415]]}}, "values": {"formation_energy_eV_per_atom": -2.41, "energy_above_hull_meV_per_atom": 0, "band_gap_eV": 2.28, "gap_is_direct": true, "least_direct_gap_eV": 2.28, "density_g_per_cm3": 5.85, "volume_Å3_per_atom": 18.72, "magnetic_order": "antiferromagnetic", "kind_of_order_is_decided_in_this_method": true, "net_moment_μB_per_formula_unit": 0.0, "formation_energy_with_spin_orbit_eV_per_atom": -2.411, "band_gap_with_spin_orbit_eV": 1.83, "dimensions_of_bonding": 3, "is_polar": false, "nearest_neighbours_Å": {"Os–F": 1.89, "Fr–F": 3.19}, "neighbours": {"Fr": "12 F (6 at 3.19 and 6 at 3.35 Å) [distorted FrF₁₂ cuboctahedron]", "Os": "6 F at 1.89 Å [OsF₆ octahedron]", "F": "1 Os at 1.89 Å and 2 Fr at 3.19 and 3.35 Å"}, "lowest_mixture_of_other_formulas": [{"formula": "Fr2OsF6", "space_group": "P-3m1", "share_of_atoms": 0.562, "formation_energy_eV_per_atom": -2.498, "structure_is_by_analogy": true}, {"formula": "OsF6", "space_group": "Pnma", "share_of_atoms": 0.438, "formation_energy_eV_per_atom": -1.898}], "energy_above_that_mixture_meV_per_atom": -175}, "notes_on_the_results": {"notes": ["The lowest orders that were compared lie within 1 meV per magnetic atom of each other, so in this method the crystal would order only below about 10 K, if at all, unless other pairs of spins couple more strongly.", "Another structure of this formula, one built by analogy with a form of CsRuF₆, in space group R-3m, lies 5 meV per atom above the crystal, which counts as a tie, and its volume is about 5% larger.", "The relaxed crystal is itself among the listed phases, one built by analogy with a form of CsReF₆.", "Without a U, the gap in r²SCAN of a compound with moments on an open d shell can be several times too narrow."]}, "run_times": {"relaxation_and_ground_state": ["The learned potential PET-MAD, first guess at the structure, which DFT may not use (8 atoms): 17 s on 4 vCPUs (AMD EPYC).", "r²SCAN single point, 9 runs: from 12 s (8 atoms, 81 k-points, light settings) to 65 s (8 atoms, 324 k-points, spin-polarised) on 4 vCPUs (Intel Xeon), summing to 5.1 min.", "r²SCAN single point, 4 runs (spin-polarised): from 10 s (16 atoms, 40 k-points, light settings) to 23 s (16 atoms, 162 k-points) on 16 vCPUs (Intel Xeon), summing to 64 s.", "r²SCAN relaxation (8 atoms, 81 k-points, spin-polarised, 8 steps): 2.4 min on 4 vCPUs (Intel Xeon).", "r²SCAN single point with band energies, 2 runs (16 atoms, 162 k-points, spin-polarised): 36 s (bands at 47 k-points) and 41 s (bands at 41 k-points) on 16 vCPUs (Intel Xeon).", "r²SCAN single point with band energies (16 atoms, 3×3×3 k-mesh, bands at 8 k-points, spin-polarised): 43 s on 4 vCPUs (Intel Xeon).", "r²SCAN+SOC single point with band energies, 2 runs (16 atoms, 3×3×3 k-mesh): 1.8 min (bands at 8 k-points) and 8.3 min (with a search for the band edges over many further k-points) on 16 vCPUs (Intel Xeon).", "Together these used 3.9 vCPU-hours."]}}